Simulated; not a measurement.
{"material": "F-43m InAs(110) on P2₁ Te₂O₅(001)", "family": "junctions of semiconductors and insulators", "design": {"substrate": "Te2O5", "film": "InAs", "fit": 1}, "method": "One abrupt interface between two stoichiometric slabs in vacuum, at 0 K, with the film strained to the substrate. Indices are on the axes of each space group's standard setting. Each crystal was relaxed beforehand in r²SCAN+rVV10 in VASP. The learned potential PET-MAD ranked its faces and endings, and with D3 chose the arrangement, and but for magnetic metals and some other magnets set the film's thinning and inner displacements and each slab's far face, which DFT holds as they are. r²SCAN+rVV10 in our DFT code (PAW, 480 eV, dipole correction) relaxed up to 6 Å on each side of the interface, and the same atoms of each slab alone, for up to three pairs of endings. The values are those of the pair with the highest work of separation less the cost of its two cuts, which is the potential's less what the bare slabs gain in DFT. Band edges are those of the unstrained bulk crystals in HSE06, plus any spin–orbit shift from r²SCAN in VASP, lined up by the atoms' potentials in each slab's middle, and followed to the interface along any field there.", "check_against_measurements": {"summary": "The valence offsets were compared with published measurements on 103 pairs, whatever face was measured, and the conduction offsets on 40, many of them derived from measured gaps. They were 0.91 and 0.93 eV off (root mean square). Half of the valence offsets were within 0.38 eV, but 19 missed by over 1 eV, and the worst by 3.9 eV. Sorted afterwards, those with a face that is said to be made neutral by a partly filled plane, or with a warning of a field, did no better than predicting no change, and those with a gap of over 6 eV were about 1.2 eV off. The work and the dipole are unchecked. About a fifth of the library was added after this comparison: most of its magnets, ordered alloys and semimetals, every crystal of over 24 atoms, and those with Pr, Nd or a noble gas.", "properties": {"valence offset": {"bar": "missed, with a mean error in a change of 0.92 eV, against a bar of 0.35 and 1.76 for predicting no change", "least_change_taken_as_resolved": "0.95 eV"}, "conduction offset": {"bar": "missed, with a mean error in a change of 0.70 eV, against a bar of 0.35 and 1.42 for predicting no change", "least_change_taken_as_resolved": "0.95 eV"}}}, "known_limit": "Our DFT code often warns that a k-mesh, which is shifted off Γ, lacks the crystal's symmetry. For 107 bulk crystals with that warning, the HSE06 gaps were within 0.1 eV of VASP's. Its effect on the slabs is untested.", "warnings": ["Nothing tests how far the two crystals would react in time, or whether this interface could be grown. Other faces, endings or oxygen contents can give very different values."], "caution": "Some of these results are doubtful; see the notes after them.", "substrate": {"formula": "Te2O5", "space_group": "P2_1", "lattice_lengths_A": [5.371, 4.681, 7.903], "face": "(001)", "cells_in_the_ending": 1, "outer_planes_before_relaxing": "O, Te at 0.8 Å, O₂ at 2.1 Å, O₂ at 3.0 Å (the cut goes through a plane of O₂, and leaves it partly filled, with O)", "on_the_relaxed_bare_face": "each element's outermost atom lies at a depth of 0.0 Å for O and 0.8 Å for Te", "hse06_gap_eV": 3.33, "r2scan_rvv10_gap_without_spin_orbit_coupling_eV": 2.56, "spin_orbit_coupling_included": true, "bare_ionisation_energy_eV": 8.28, "bare_electron_affinity_eV": 4.94}, "film": {"formula": "InAs", "space_group": "F-43m", "lattice_lengths_A": [6.088, 6.088, 6.088], "face": "(110)", "cells_in_the_ending": 1, "outer_planes_before_relaxing": "InAs, InAs at 2.2 Å", "on_the_relaxed_bare_face": "each element's outermost atom lies at a depth of 0.0 Å for As and 0.7 Å for In", "note": "The lattice lengths are the unstrained crystal's, and the bare levels the strained film's.", "hse06_gap_eV": 0.29, "r2scan_rvv10_gap_without_spin_orbit_coupling_eV": 0.12, "spin_orbit_coupling_included": true, "bare_ionisation_energy_eV": 5.07, "bare_electron_affinity_eV": 4.78}, "fit": "4 cells of InAs(110) on 4 of Te₂O₅(001), with [1-1-2] along [1-10], in 100.6 Å² and 256 atoms; the film is strained by +0.9% and −4.9% in the plane and +1.6% along its normal", "values": {"valence_offset_eV": 2.59, "conduction_offset_eV": -0.45, "work_of_separation_J_per_m2": 0.87, "shortest_distance_across_A": 1.9, "interface_dipole_eV": -0.61, "alignment": "straddling (type I), with the lower conduction edge in InAs and the higher valence edge in InAs"}, "standard_errors": {}, "definitions": {"valence_offset_eV": "The film's valence edge less the substrate's.", "conduction_offset_eV": "The film's conduction edge less the substrate's.", "work_of_separation_J_per_m2": "The energy to part the interface into two relaxed slabs, with the film still strained.", "shortest_distance_across_A": "The shortest distance between an atom of the substrate and one of the film.", "interface_dipole_eV": "How far joining raises the film's levels against the substrate's, from where a common vacuum level puts them."}, "search": ["the learned potential PET-MAD, with D3's dispersion, relaxed 32 placings, and has a work of separation of 0.74 J/m² for this one", "Te₂O₅ ends, before relaxing and in one cell of its face, in O, Te at 0.8 Å, O₂ at 2.1 Å, O₂ at 3.0 Å (the cut goes through a plane of O₂, and leaves it partly filled, with O)", "InAs ends, before relaxing and in one cell of its face, in InAs, InAs at 2.2 Å"], "other_endings": [], "bonding": "shortest distance across 1.90 Å (As–O, the film's atom first); contacts within 1.17 times their covalent radii and 0.7 Å of both atoms' shortest: As–O 1.0 per nm² at 1.90 Å, In–O 4.0 per nm² at 2.09–2.20 Å", "structure": {"cell_A": [[4.681, 5.371, 0.0], [-9.362, 10.741, 0.0], [0.0, 0.0, 60.48]], "symbols": "O Te O O O O Te Te O O O O Te O O Te O O O O Te Te O O O O Te O O Te O O O O Te Te O O O O Te O O Te O O O O Te Te O O O O Te O O Te O O O O Te Te O O O O Te O O Te O O O O Te Te O O O O Te O O Te O O O O Te Te O O O O Te O O Te O O O O Te Te O O O O Te O O Te O O O O Te Te O O O O Te O O Te O O O O Te Te O O O O Te O O Te O O O O Te Te O O O O Te O O Te O O O O Te Te O O O O Te O In As In As In As In As In As In As In As In As In As In As In As In As In As In As In As In As In As In As In As In As In As In As In As In As In As In As In As In As In As In As In As In As In As In As In As In As In As In As In As In As In As In As In As In As", "substrate_atoms": 168, "positions_from_the_learned_potential_A": [[-2.92, 6.21, 6.87], [-4.41, 6.67, 7.76], [-3.73, 8.05, 8.99], [-4.26, 10.67, 9.14], [-1.68, 6.61, 9.96], [-1.61, 9.28, 9.99], [-2.85, 7.99, 10.67], [-0.53, 10.65, 10.82], [-3.95, 9.35, 11.49], [-4.0, 6.67, 11.51], [-1.89, 7.91, 12.33], [-1.36, 10.61, 12.51], [-2.33, 6.62, 13.69], [-0.69, 6.94, 14.53], [-3.03, 8.34, 14.62], [-4.67, 8.66, 15.46], [-3.7, 10.04, 16.64], [-4.24, 7.38, 16.82], [-1.62, 8.67, 17.62], [-1.63, 5.99, 17.66], [-2.85, 10.03, 18.29], [-0.5, 7.31, 18.48], [-3.97, 5.99, 19.12], [-3.96, 8.68, 19.15], [-1.9, 9.96, 19.95], [-1.36, 7.31, 20.14], [-2.33, 8.69, 21.32], [-0.69, 9.0, 22.15], [-3.03, 10.41, 22.25], [-4.67, 10.72, 23.09], [-3.69, 6.72, 24.36], [-4.27, 9.38, 24.43], [-1.91, 10.44, 25.51], [-1.46, 7.8, 25.48], [-2.89, 6.64, 26.05], [-0.52, 9.3, 26.21], [-3.84, 8.18, 26.79], [-4.22, 5.46, 26.89], [-2.09, 6.53, 27.84], [-1.24, 9.17, 28.02], [-2.44, 4.98, 28.97], [-1.16, 5.48, 30.18], [-2.92, 11.58, 6.87], [-4.41, 12.04, 7.76], [-3.73, 13.42, 8.99], [-8.94, 10.67, 9.14], [-1.68, 11.98, 9.96], [-6.29, 9.28, 9.99], [-2.85, 13.36, 10.67], [-5.21, 10.65, 10.82], [-3.95, 14.72, 11.49], [-4.0, 12.04, 11.51], [-6.57, 7.91, 12.33], [-6.04, 10.61, 12.51], [-2.33, 11.99, 13.69], [-5.37, 6.94, 14.53], [-3.03, 13.71, 14.62], [-4.67, 14.03, 15.46], [-8.38, 10.04, 16.64], [-4.24, 12.75, 16.82], [-6.3, 8.67, 17.62], [-1.63, 11.36, 17.66], [-7.53, 10.03, 18.29], [-5.19, 7.31, 18.48], [-3.97, 11.36, 19.12], [-3.96, 14.05, 19.15], [-6.58, 9.96, 19.95], [-6.04, 7.31, 20.14], [-7.01, 8.69, 21.32], [-5.37, 9.0, 22.15], [-7.71, 10.41, 22.25], [-4.67, 16.1, 23.09], [-3.74, 12.06, 24.4], [-4.25, 14.81, 24.5], [-6.52, 10.51, 25.3], [-6.18, 7.71, 25.44], [-2.96, 11.97, 26.1], [-5.25, 9.26, 26.04], [-3.87, 13.5, 26.87], [-4.34, 10.78, 26.81], [-2.29, 11.7, 27.96], [-6.09, 9.09, 27.8], [-2.86, 9.98, 28.74], [-2.24, 10.35, 30.45], [-7.6, 11.58, 6.87], [0.27, 1.3, 7.76], [0.95, 2.68, 8.99], [0.42, 5.3, 9.14], [-6.36, 11.98, 9.96], [3.07, 3.91, 9.99], [1.83, 2.62, 10.67], [4.15, 5.28, 10.82], [0.73, 3.98, 11.49], [0.68, 1.3, 11.51], [-6.57, 13.28, 12.33], [3.33, 5.24, 12.51], [-7.01, 11.99, 13.69], [-5.37, 12.31, 14.53], [1.65, 2.97, 14.62], [0.01, 3.29, 15.46], [0.98, 4.67, 16.64], [0.44, 2.01, 16.82], [-6.3, 14.04, 17.62], [-6.31, 11.36, 17.66], [1.84, 4.66, 18.29], [-5.19, 12.69, 18.48], [-8.65, 11.36, 19.12], [0.72, 3.31, 19.15], [2.78, 4.59, 19.95], [-6.04, 12.68, 20.14], [2.35, 3.32, 21.32], [-5.37, 14.37, 22.15], [1.65, 5.04, 22.25], [0.01, 5.35, 23.09], [0.95, 1.38, 24.34], [0.46, 4.1, 24.49], [2.96, 5.23, 25.33], [-6.16, 13.22, 25.4], [-7.55, 12.05, 25.98], [-5.2, 14.71, 26.16], [0.87, 2.75, 26.83], [-8.71, 10.74, 26.91], [-6.65, 11.89, 27.76], [3.36, 3.96, 27.94], [-7.17, 10.35, 28.75], [-5.69, 10.71, 30.0], [1.76, 6.21, 6.87], [0.27, 6.67, 7.76], [0.95, 8.05, 8.99], [-4.26, 5.3, 9.14], [3.0, 6.61, 9.96], [-1.61, 3.91, 9.99], [1.83, 7.99, 10.67], [-0.53, 5.28, 10.82], [0.73, 9.35, 11.49], [0.68, 6.67, 11.51], [-1.89, 2.54, 12.33], [-1.36, 5.24, 12.51], [2.35, 6.62, 13.69], [-0.69, 1.57, 14.53], [1.65, 8.34, 14.62], [0.01, 8.66, 15.46], [-3.7, 4.67, 16.64], [0.44, 7.38, 16.82], [-1.62, 3.3, 17.62], [3.05, 5.99, 17.66], [-2.85, 4.66, 18.29], [-0.5, 1.94, 18.48], [0.71, 5.99, 19.12], [0.72, 8.68, 19.15], [-1.9, 4.59, 19.95], [-1.36, 1.94, 20.14], [-2.33, 3.32, 21.32], [-0.69, 3.63, 22.15], [-3.03, 5.04, 22.25], [0.01, 10.72, 23.09], [0.98, 6.76, 24.33], [0.37, 9.46, 24.51], [-1.78, 5.18, 25.41], [-1.49, 2.56, 25.34], [1.84, 6.71, 25.99], [-0.46, 3.98, 26.17], [0.9, 8.19, 26.85], [0.63, 5.45, 26.89], [2.91, 6.68, 27.62], [-1.25, 3.87, 27.91], [2.74, 5.44, 29.1], [-0.29, 0.55, 29.86], [0.5, 5.31, 52.86], [1.18, 7.69, 53.61], [2.38, 7.91, 51.25], [-0.21, 0.94, 51.12], [0.08, 5.21, 48.94], [1.0, 7.64, 49.0], [2.4, 7.91, 46.79], [-0.21, 0.93, 46.79], [0.05, 5.22, 44.6], [0.96, 7.64, 44.6], [2.4, 7.91, 42.42], [-1.38, 4.96, 42.42], [0.05, 5.22, 40.23], [0.96, 7.64, 40.23], [2.4, 7.91, 38.04], [-0.21, 0.93, 38.04], [0.12, 5.21, 35.92], [0.95, 7.66, 35.88], [2.27, 7.98, 33.63], [-0.5, 0.81, 33.83], [0.21, 5.35, 31.76], [1.24, 7.71, 31.24], [-0.67, 9.34, 52.86], [-4.67, 6.35, 53.61], [-3.47, 6.57, 51.25], [-1.38, 4.96, 51.12], [-1.09, 9.24, 48.94], [-4.86, 6.3, 49.0], [-3.46, 6.56, 46.79], [-1.38, 4.96, 46.79], [-1.12, 9.25, 44.6], [-4.89, 6.3, 44.6], [-3.46, 6.56, 42.42], [-2.55, 8.98, 42.42], [-1.12, 9.25, 40.23], [-4.89, 6.3, 40.23], [-3.46, 6.56, 38.04], [-1.38, 4.96, 38.04], [-1.08, 9.31, 35.91], [-4.83, 6.36, 35.83], [-3.28, 6.68, 33.7], [-1.34, 4.96, 33.8], [-0.66, 9.5, 31.69], [-4.28, 6.51, 31.3], [-6.52, 8.0, 52.86], [-5.84, 10.38, 53.61], [-4.64, 10.6, 51.25], [-2.55, 8.99, 51.12], [-2.26, 13.27, 48.94], [-6.03, 10.33, 49.0], [-4.63, 10.59, 46.79], [-2.55, 8.98, 46.79], [-2.29, 13.28, 44.6], [-6.06, 10.33, 44.6], [-4.63, 10.59, 42.42], [-3.72, 13.01, 42.42], [-2.29, 13.28, 40.23], [-6.06, 10.33, 40.23], [-4.63, 10.59, 38.04], [-2.55, 8.98, 38.04], [-2.28, 13.26, 35.87], [-6.05, 10.31, 35.82], [-4.57, 10.57, 33.63], [-2.39, 9.12, 33.67], [-6.51, 7.6, 31.89], [-6.44, 10.26, 31.67], [-7.7, 12.03, 52.86], [2.35, 3.66, 53.61], [-5.81, 14.63, 51.25], [-3.72, 13.02, 51.12], [-8.11, 11.93, 48.94], [2.17, 3.61, 49.0], [-5.8, 14.62, 46.79], [-3.72, 13.01, 46.79], [-8.14, 11.93, 44.6], [2.13, 3.61, 44.6], [-5.8, 14.62, 42.42], [-0.21, 0.93, 42.42], [-8.14, 11.93, 40.23], [2.13, 3.61, 40.23], [-5.8, 14.62, 38.04], [-3.72, 13.01, 38.04], [-8.17, 11.87, 35.84], [2.14, 3.53, 35.86], [-5.99, 14.47, 33.53], [-3.75, 13.01, 33.66], [0.76, 1.24, 31.64], [2.04, 3.46, 31.28]], "relaxed_positions_A": [[-2.92, 6.21, 6.87], [-4.41, 6.67, 7.76], [-3.73, 8.05, 8.99], [-4.26, 10.67, 9.14], [-1.68, 6.61, 9.96], [-1.61, 9.28, 9.99], [-2.85, 7.99, 10.67], [-0.53, 10.65, 10.82], [-3.95, 9.35, 11.49], [-4.0, 6.67, 11.51], [-1.89, 7.91, 12.33], [-1.36, 10.61, 12.51], [-2.33, 6.62, 13.69], [-0.69, 6.94, 14.53], [-3.03, 8.34, 14.62], [-4.67, 8.66, 15.46], [-3.7, 10.04, 16.64], [-4.24, 7.38, 16.82], [-1.62, 8.67, 17.62], [-1.63, 5.99, 17.66], [-2.85, 10.03, 18.29], [-0.5, 7.31, 18.48], [-3.97, 5.99, 19.12], [-3.96, 8.68, 19.15], [-1.9, 9.96, 19.95], [-1.36, 7.31, 20.14], [-2.33, 8.69, 21.32], [-0.69, 9.0, 22.15], [-3.03, 10.41, 22.25], [-4.67, 10.72, 23.09], [-3.71, 6.7, 24.31], [-4.22, 9.42, 24.4], [-1.6, 10.67, 25.12], [-1.73, 8.03, 25.37], [-2.92, 6.68, 26.0], [-0.58, 9.38, 26.06], [-4.14, 7.95, 26.74], [-4.02, 5.31, 26.81], [-2.12, 6.66, 27.78], [-1.46, 9.63, 27.74], [-2.47, 5.12, 28.96], [-1.07, 5.49, 30.05], [-2.92, 11.58, 6.87], [-4.41, 12.04, 7.76], [-3.73, 13.42, 8.99], [-8.94, 10.67, 9.14], [-1.68, 11.98, 9.96], [-6.29, 9.28, 9.99], [-2.85, 13.36, 10.67], [-5.21, 10.65, 10.82], [-3.95, 14.72, 11.49], [-4.0, 12.04, 11.51], [-6.57, 7.91, 12.33], [-6.04, 10.61, 12.51], [-2.33, 11.99, 13.69], [-5.37, 6.94, 14.53], [-3.03, 13.71, 14.62], [-4.67, 14.03, 15.46], [-8.38, 10.04, 16.64], [-4.24, 12.75, 16.82], [-6.3, 8.67, 17.62], [-1.63, 11.36, 17.66], [-7.53, 10.03, 18.29], [-5.19, 7.31, 18.48], [-3.97, 11.36, 19.12], [-3.96, 14.05, 19.15], [-6.58, 9.96, 19.95], [-6.04, 7.31, 20.14], [-7.01, 8.69, 21.32], [-5.37, 9.0, 22.15], [-7.71, 10.41, 22.25], [-4.67, 16.1, 23.09], [-3.77, 12.06, 24.4], [-4.3, 14.84, 24.48], [-6.39, 10.75, 25.23], [-6.4, 8.12, 25.09], [-2.85, 12.09, 26.04], [-5.27, 9.32, 25.98], [-4.12, 13.49, 26.81], [-4.2, 10.61, 26.81], [-2.79, 11.44, 29.56], [-6.28, 9.1, 27.64], [-3.03, 9.69, 28.96], [-2.2, 8.7, 30.28], [-7.6, 11.58, 6.87], [0.27, 1.3, 7.76], [0.95, 2.68, 8.99], [0.42, 5.3, 9.14], [-6.36, 11.98, 9.96], [3.07, 3.91, 9.99], [1.83, 2.62, 10.67], [4.15, 5.28, 10.82], [0.73, 3.98, 11.49], [0.68, 1.3, 11.51], [-6.57, 13.28, 12.33], [3.33, 5.24, 12.51], [-7.01, 11.99, 13.69], [-5.37, 12.31, 14.53], [1.65, 2.97, 14.62], [0.01, 3.29, 15.46], [0.98, 4.67, 16.64], [0.44, 2.01, 16.82], [-6.3, 14.04, 17.62], [-6.31, 11.36, 17.66], [1.84, 4.66, 18.29], [-5.19, 12.69, 18.48], [-8.65, 11.36, 19.12], [0.72, 3.31, 19.15], [2.78, 4.59, 19.95], [-6.04, 12.68, 20.14], [2.35, 3.32, 21.32], [-5.37, 14.37, 22.15], [1.65, 5.04, 22.25], [0.01, 5.35, 23.09], [0.91, 1.4, 24.29], [0.42, 4.08, 24.46], [3.02, 5.4, 25.31], [-6.4, 13.47, 25.3], [-7.57, 12.12, 25.92], [-5.27, 14.78, 26.14], [0.68, 2.68, 26.79], [-8.69, 10.77, 26.8], [-6.68, 11.95, 27.67], [3.23, 4.08, 27.85], [-7.24, 10.39, 28.64], [-5.79, 10.63, 29.91], [1.76, 6.21, 6.87], [0.27, 6.67, 7.76], [0.95, 8.05, 8.99], [-4.26, 5.3, 9.14], [3.0, 6.61, 9.96], [-1.61, 3.91, 9.99], [1.83, 7.99, 10.67], [-0.53, 5.28, 10.82], [0.73, 9.35, 11.49], [0.68, 6.67, 11.51], [-1.89, 2.54, 12.33], [-1.36, 5.24, 12.51], [2.35, 6.62, 13.69], [-0.69, 1.57, 14.53], [1.65, 8.34, 14.62], [0.01, 8.66, 15.46], [-3.7, 4.67, 16.64], [0.44, 7.38, 16.82], [-1.62, 3.3, 17.62], [3.05, 5.99, 17.66], [-2.85, 4.66, 18.29], [-0.5, 1.94, 18.48], [0.71, 5.99, 19.12], [0.72, 8.68, 19.15], [-1.9, 4.59, 19.95], [-1.36, 1.94, 20.14], [-2.33, 3.32, 21.32], [-0.69, 3.63, 22.15], [-3.03, 5.04, 22.25], [0.01, 10.72, 23.09], [0.94, 6.73, 24.33], [0.46, 9.4, 24.44], [-1.63, 5.38, 25.34], [-1.7, 2.72, 25.32], [1.77, 6.76, 26.0], [-0.51, 4.02, 26.13], [0.59, 8.06, 26.81], [0.69, 5.37, 26.85], [2.77, 6.78, 27.64], [-1.38, 3.98, 27.8], [2.61, 5.48, 29.09], [-0.4, 0.52, 29.81], [0.45, 5.11, 52.76], [1.14, 7.49, 53.51], [2.34, 7.71, 51.15], [-0.25, 0.73, 51.02], [0.04, 5.01, 48.84], [0.95, 7.44, 48.9], [2.35, 7.71, 46.69], [-0.25, 0.73, 46.69], [0.01, 5.02, 44.51], [0.92, 7.44, 44.51], [2.35, 7.71, 42.32], [-1.42, 4.76, 42.32], [0.01, 5.02, 40.13], [0.92, 7.44, 40.13], [2.35, 7.71, 37.95], [-0.25, 0.73, 37.95], [0.09, 5.03, 35.84], [0.9, 7.49, 35.79], [2.32, 7.77, 33.6], [-0.47, 0.6, 33.79], [0.21, 5.16, 31.74], [1.33, 7.48, 31.22], [-0.72, 9.14, 52.76], [-4.71, 6.15, 53.51], [-3.51, 6.37, 51.15], [-1.42, 4.76, 51.02], [-1.13, 9.04, 48.84], [-4.9, 6.1, 48.9], [-3.5, 6.36, 46.69], [-1.42, 4.76, 46.69], [-1.16, 9.05, 44.51], [-4.93, 6.1, 44.51], [-3.5, 6.36, 42.32], [-2.59, 8.78, 42.32], [-1.16, 9.05, 40.13], [-4.93, 6.1, 40.13], [-3.5, 6.36, 37.95], [-1.42, 4.76, 37.95], [-1.14, 9.12, 35.82], [-4.89, 6.17, 35.73], [-3.4, 6.47, 33.56], [-1.39, 4.8, 33.73], [-0.67, 9.11, 31.63], [-4.41, 6.16, 31.19], [-6.57, 7.8, 52.76], [-5.88, 10.17, 53.51], [-4.68, 10.4, 51.15], [-2.59, 8.79, 51.02], [-2.3, 13.07, 48.84], [-6.07, 10.13, 48.9], [-4.67, 10.39, 46.69], [-2.59, 8.78, 46.69], [-2.33, 13.08, 44.51], [-6.1, 10.13, 44.51], [-4.67, 10.39, 42.32], [-3.76, 12.81, 42.32], [-2.33, 13.08, 40.13], [-6.1, 10.13, 40.13], [-4.67, 10.39, 37.95], [-2.59, 8.78, 37.95], [-2.38, 13.03, 35.69], [-6.09, 10.08, 35.72], [-4.66, 10.35, 33.51], [-2.46, 8.88, 33.59], [-6.78, 7.18, 31.25], [-6.55, 9.91, 31.5], [-7.74, 11.83, 52.76], [2.31, 3.46, 53.51], [-5.85, 14.43, 51.15], [-3.76, 12.82, 51.02], [-8.15, 11.73, 48.84], [2.12, 3.41, 48.9], [-5.84, 14.42, 46.69], [-3.76, 12.81, 46.69], [-8.18, 11.73, 44.51], [2.09, 3.41, 44.51], [-5.84, 14.42, 42.32], [-0.25, 0.73, 42.32], [-8.18, 11.73, 40.13], [2.09, 3.41, 40.13], [-5.84, 14.42, 37.95], [-3.76, 12.81, 37.95], [-8.16, 11.69, 35.79], [2.12, 3.36, 35.74], [-5.99, 14.26, 33.4], [-3.75, 12.79, 33.38], [0.76, 1.05, 31.6], [2.02, 3.29, 31.14]], "largest_force_eV_per_A": 0.075}, "notes_on_the_results": {"warnings": ["Te₂O₅'s bare levels, and so the dipole, are those of its partly filled plane, and may be far from a real surface's. So may the line-up, where the crystals hardly bond.", "r²SCAN all but closes InAs's gap, so its edges are less sure.", "The joined cell has rearranged, moving an atom of O in Te₂O₅ by 2.9 Å, and another search could end elsewhere.", "The crystals have begun to react or mix, and the values include that. These atoms have lost at least half of their shortest bonds to their own crystal, and are bonded to the other: 1 O of Te₂O₅ (from Te to In)."]}, "run_times": ["structure search with the learned potential PET-MAD and D3 (256 atoms): 831 s on 16 vCPUs (AMD EPYC).", "r²SCAN+rVV10 potentials and edges of a bulk crystal in our DFT code, 2 runs (2 to 14 atoms): 4 to 13 s each on 16 vCPUs (AMD EPYC).", "HSE06 band edges of a bulk crystal in our DFT code, 2 runs (2 to 14 atoms): 6 to 17 s each on 16 vCPUs (AMD EPYC).", "r²SCAN+rVV10 relaxation of a slab in our DFT code, 3 runs (88 to 256 atoms): 226 to 2,367 s each on 16 vCPUs (AMD EPYC, Intel Xeon).", "r²SCAN+rVV10 single point of a slab in our DFT code (256 atoms): 410 s on 60 vCPUs (Intel Xeon).", "r²SCAN+rVV10 single point of a slab in our DFT code, 2 runs (88 to 168 atoms): 149 to 176 s each on 16 vCPUs (AMD EPYC, Intel Xeon)."]}